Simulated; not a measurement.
{"formula": "Hf4IrPt3", "space_group": "Pmm2", "property": "orbital make-up of the electronic states", "method": {"name": "r²SCAN, with Löwdin's projections of the states", "program": "our DFT code", "known_error": "In our tests on 61 crystals, our DFT code and VASP agreed within 0.05 eV on a centre and 1 point on a share nine times in ten, but another choice of orbitals often changes a share by 10 to 60% of itself, and typically moves a centre by 0.1 eV, or by 0.3 for an early metal's d and 0.7 for a metal's p."}, "notes": ["Our DFT code projects the states on free atoms' orbitals, made orthogonal by Löwdin's method, and our own script averages over energy, so counts and shares are approximate.", "A shell's centre is the mean energy of the middle 80% of its filled states, over all its element's atoms, and its marks are the means around their 10% and 90% points. Its count includes its share of the bonds, so a formally empty shell has one too.", "Energies are from the Fermi level, and states are counted down to −12 eV, or −17 for Hf 5d. A shell may have gaps between its marks, so its centre is a mean and needn't be a level. Weight in a distant band can pull a mark far out, and the centre too.", "Densities of states are of both spins, and are converged to about 5%, except beside narrow peaks and in dips. Those at the Fermi level are averaged over about 0.1 eV, so beside a steep edge they take in its tail.", "The rest of the states lies in shells that aren't named, such as most elements' outer s, or in no orbital, as between the atoms. Most metals' empty p shells aren't projected on, so their neighbours' counts and shares take in part of that weight.", "These states are calculated without spin–orbit coupling, which would split Hf 5d, Ir 5d and Pt 5d."], "values": {"filled_shells": {"Hf 5d": {"electrons_per_atom": 2.9, "centre_eV": -2.93, "lower_mark_eV": -5.6, "upper_mark_eV": -0.4}, "Ir 5d": {"electrons_per_atom": 8.0, "centre_eV": -3.09, "lower_mark_eV": -5.0, "upper_mark_eV": -1.7}, "Pt 5d": {"electrons_per_atom": 8.8, "centre_eV": -4.13, "lower_mark_eV": -5.5, "upper_mark_eV": -2.4}}, "states_at_the_fermi_level_per_eV_per_atom": 0.59, "mean_states_per_eV_per_atom_in_ranges_from_the_fermi_level": {"−1.5 to 0 eV": 0.56, "−0.3 to 0 eV": 0.58, "0 to 0.3 eV": 0.44, "0 to 1.5 eV": 0.56}, "shares_at_the_fermi_level_percent": {"Hf 5d": 68, "Pt 5d": 8, "Ir 5d": 5, "the rest": 19}, "states_at_the_fermi_level_per_eV_per_atom_of_its_element": {"Hf 5d": 0.8, "Ir 5d": 0.24, "Pt 5d": 0.12}}, "structure": {"cell": {"a": 3.353, "b": 4.294, "c": 10.271}, "sites": [["Hf", "1a", 0, 0, 0], ["Hf", "1b", 0, 0.5, 0.2901], ["Hf", "1c", 0.5, 0, 0.5091], ["Hf", "1d", 0.5, 0.5, 0.7892], ["Ir", "1a", 0, 0, 0.7408], ["Pt", "1b", 0, 0.5, 0.5542], ["Pt", "1c", 0.5, 0, 0.241], ["Pt", "1d", 0.5, 0.5, 0.0573]], "relaxed_in": "r²SCAN", "starting_structure": "a guess, made by putting other elements into another crystal's structure, and relaxing or resizing it with learned potentials"}, "ground_state": {"method": "r²SCAN", "program": "our DFT code", "energy_above_hull_meV_per_atom": 9, "magnetic_order": "none"}, "notes_on_the_results": {"notes": ["Within 1.5 eV of the Fermi level the density of states, per eV and atom and averaged over about 0.1 eV, is highest (0.92) at +1.40 eV. Within 1.5 eV of the Fermi level it is lowest (0.29) at the lower end of that range."]}, "run_times": {"this_property": ["Our DFT code, r²SCAN single point with density of states (8 atoms, 352 k-points, 2,100-point k-mesh for the density of states): 96 s on 16 vCPUs (Intel Xeon)."]}}